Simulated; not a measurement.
{"reaction": "WH2(O)F2 + SiH4 → WH3(O)F + SiH3F", "what": "Exchange of ligands in the gas: F on W changes places with H on the Si of SiH4.", "about": "One reaction of two uncharged molecules in the gas. The first is a precursor for atomic layer or chemical vapour deposition, a fragment of one or the product of its earlier exchanges, and the other a co-reactant, etchant, by-product or radical that it may meet. Such reactions run where doses overlap, and are only analogues of those on a surface. The reaction was listed by rule, so the same pair may react faster in another way, and its molecules may never have been made. Each is taken as a monomer, though some, such as BH3 and many of Al's, dimerise. Formulas show which atoms are joined, and no multiple bonds.", "method": {"program": "PySCF 2.15.1, in Gaussian basis sets with density fitting. Elements beyond Kr have scalar-relativistic core potentials, and lighter ones no relativity.", "search": "The learned potential OrbMol-v2 searched each molecule's shapes, conformers and spins. It sought the path from random guesses with the bonds half made, and by drawing the free molecules together, and followed each saddle down on both sides. Isomers of one complex are taken to interconvert freely.", "structures": "The lowest few forms of each molecule and the lowest path's saddles were relaxed in ωB97X-D3(BJ), in def2-TZVP with def2-SVP on C and H. So were that path's intermediates, and the reactants' complex and the deepest one where the potential binds them by over 34 kJ/mol, in one whole spin. That functional also gave the harmonic vibrations (by finite differences), the dipoles, the Mayer bond orders and the Hirshfeld charges, whose free atoms are spherical, spin-restricted Hartree–Fock ones. A structure that is marked as repeated is ωB97X-V's instead, as are its vibrations.", "energies": "Single points on those structures in def2-TZVPD, with no counterpoise correction. ωB97M-V is the main method, and each molecule has the spin that is lowest in it. Open shells are unrestricted, and so is a singlet saddle, pair's complex or molecule with a partly filled d shell, where ωB97X-D3(BJ) finds that lower. Those states were tested for stability only in that functional, from which the others start. The d⁰ molecules of Cr, Ru and Os were tested too, unless a doubt says otherwise, but are taken as open shells only where all four functionals prefer that by 8 kJ/mol or more, since exact exchange favours it. Other singlet molecules are restricted and untested. r²SCAN has no exact exchange, and usually puts barriers too low. Spin–orbit coupling is left out, but for the levels of free O, OH and halogen atoms, which are from separate first-order PBE0 runs in our DFT code.", "CCSD(T)": "On restricted Hartree–Fock orbitals with a frozen core, in def2-TZVPP, plus MP2's change on going to def2-QZVPP. It isn't extrapolated to a complete basis. Transition metals' outer s and p shells, and the d shells of Ga to Br and In to I, are correlated in these valence bases with no counterpoise correction, which overbinds their saddles and complexes (by up to 26 kJ/mol, or 39%, in a few tests in MP2).", "thermal_terms": "Ideal gases at 1 bar, of rigid rotors with unscaled harmonic vibrations, each in one conformer. The entropy of modes under about 100 cm⁻¹ is damped by Grimme's formula. All the methods share these terms.", "rates": "Transition-state theory from the free reactants over each saddle, with Eckart's tunnelling. That is in series with their meeting, as hard spheres 5 Å across, and with the products' parting, by detailed balance with such a meeting (or for a single product, with its falling apart at kT/h). They're forward rates, in the limit of high pressure, with any complex in a steady state. An error of 10 kJ/mol changes one eightfold at 300 °C. The shared entropies' error can be tenfold too, and isn't in the spread."}, "known_errors": ["Against measurements on small molecules, ωB97M-V missed three of our five marks. Its reaction enthalpies are off by 7 kJ/mol on average (8%) in 27 cases with no transition metal, which passed, and by 20 (24%) in 14 with one, which missed. Its 16 rates of abstraction are off threefold on average, which passed. Its 12 other rates are off twentyfold, and their changes between like cases by 106%, which missed. The worst are its only two of transition metals: Ti(NMe2)4 with NH3 is ten million times too slow, for no known reason, and Fe(CO)4 with H2, which changes spin, 20,000 times too fast. Its 20 activation energies are off by 7 kJ/mol (42%), which missed. In that order CCSD(T), which lacks that Ti case, is off by 6%, 16%, elevenfold, eightfold and 21%. Four more cases have no calculated rate. Nearly all the rates are of silanes and germanes, and none is of Mo, W, Ru, Rh or Ir, nor of an exchange between centres, a silylation, an addition to an oxo or a transfer of O.", "In 47 random cases with a rate, most of them small, a separate search from other random starts gave one over ten times higher in 1 (2%), by 300,000 times, and over ten times lower in 2.", "DFT refines only the potential's lowest saddle for a stage, unless that fails. "], "molecules": {"WH2(O)F2": {"spin": "singlet", "reacting_bonds": ["W–F 1.87 Å, order 0.96"], "charges_e": ["W +0.80"], "dipole_D": 0.5, "symmetry_number": 1}, "SiH4": {"spin": "singlet", "reacting_bonds": ["Si–H 1.48 Å, order 0.96"], "charges_e": ["Si +0.29"], "dipole_D": 0.0, "symmetry_number": 12}, "WH3(O)F": {"spin": "singlet", "reacting_bonds": ["W–H 1.69 Å, order 0.96"], "charges_e": ["W +0.67"], "dipole_D": 1.24, "symmetry_number": 1}, "SiH3F": {"spin": "singlet", "reacting_bonds": ["Si–F 1.61 Å, order 1.06"], "charges_e": ["Si +0.43"], "dipole_D": 1.32, "symmetry_number": 3}}, "reaction_enthalpy_at_298_K_kJ_mol": {"ωB97M-V": -33.5, "PW6B95-D3(BJ)": -30.6, "PBE0-D3(BJ)": -29.7, "r²SCAN-D4": -19.6, "CCSD(T)": -40.0, "range": "20.4 kJ/mol, 66% of their mean size", "signs": "agree"}, "of_which_zero_point_kJ_mol": 3.5, "reaction_entropy_at_298_K_J_mol_K": 13.2, "ωB97M-V_reaction_free_energy_at_1_bar_kJ_mol": {"100 °C": -38.4, "200 °C": -39.6, "300 °C": -40.8, "400 °C": -41.9}, "paths": [{"whole_spin": "singlet", "tries": 192, "path": "The lowest found. A lower one may exist.", "stages": [{"repeated": "So it was repeated in ωB97X-V, which gave any structure and vibrations here. ", "saddle_between": "the reactants' complex and the products' complex, by descents in DFT", "imaginary_mode_cm-1": "153i", "enthalpy_over_the_free_reactants_at_298_K_kJ_mol": {"ωB97M-V": 38.8, "PW6B95-D3(BJ)": 32.6, "PBE0-D3(BJ)": 32.6, "r²SCAN-D4": 35.6, "CCSD(T)": 34.8, "range": "6.2 kJ/mol, 18% of their mean size", "signs": "agree"}, "of_which_zero_point_kJ_mol": 8.6, "entropy_at_298_K_J_mol_K": -145.1, "parting": ["W–F 2.11 Å, order 0.40", "Si–H 1.70 Å, order 0.44"], "forming": ["W–H 1.81 Å, order 0.51", "Si–F 1.89 Å, order 0.53"], "other_bonds_between_the_two": ["W–Si 2.98 Å, order 0.23"], "charge_on_the_first_reactants_atoms_e": -0.08, "structure_Å": "W 0.00 0.00 0.00; F 1.59 0.89 -0.50; F -0.45 0.74 -1.93; H -0.99 0.37 1.32; H 0.68 0.30 1.51; O 0.12 -1.66 0.07; Si -2.29 0.33 -1.88; H -3.56 -0.17 -1.26; H -2.57 1.74 -2.21; H -2.03 -0.66 -2.95; H -1.78 0.13 -0.27"}], "lowest_complexes_found": [{"what": "the reactants' complex", "enthalpy_over_the_free_reactants_at_298_K_kJ_mol": {"ωB97M-V": -7.1, "PW6B95-D3(BJ)": -9.3, "PBE0-D3(BJ)": -7.4, "r²SCAN-D4": -8.0, "range": "2.2 kJ/mol, of values near zero", "signs": "agree"}, "entropy_at_298_K_J_mol_K": -118.3, "parting": ["W–F 1.88 Å, order 0.91", "Si–H 1.50 Å, order 0.82"], "forming": ["W–H 2.38 Å, order 0.11", "Si–F 3.02 Å, order 0.00"], "charge_on_the_first_reactants_atoms_e": -0.06}]}], "rates": {"°C": [100, 200, 300, 400], "log10_rate_constant_cm3_per_molecule_and_s": {"ωB97M-V": [-19.5, -18.2, -17.3, -16.7], "PW6B95-D3(BJ)": [-18.6, -17.5, -16.8, -16.2], "PBE0-D3(BJ)": [-18.6, -17.5, -16.8, -16.2], "r²SCAN-D4": [-19.0, -17.8, -17.0, -16.5], "CCSD(T)": [-18.9, -17.8, -17.0, -16.4], "range": [0.9, 0.7, 0.5, 0.5]}, "ωB97M-V_log10_chance_per_collision": [-10.1, -8.9, -8.0, -7.5], "ωB97M-V_limited_at_300_°C_by": "a saddle", "ωB97M-V_tunnelling_factor_at_the_highest_saddle": [1.0, 1.0, 1.0, 1.0]}, "run_times": ["search over shapes, conformers and spins, with the learned potential OrbMol-v2, 4 runs (5 to 6 atoms): 13 to 15 s each on 4 vCPUs (AMD EPYC, Intel Xeon).", "ωB97X-D3(BJ) relaxations and vibrations, and single points in four functionals, in PySCF, 3 runs (6 atoms): 107 to 171 s each on 8 vCPUs (AMD EPYC).", "search for forms with the ligands in other places, with the learned potential OrbMol-v2, 2 runs (6 atoms): 28 to 33 s each on 4 vCPUs (AMD EPYC).", "ωB97X-D3(BJ) relaxations and vibrations, and single points in four functionals, in PySCF, 3 runs (5 to 6 atoms): 24 to 103 s each on 4 vCPUs (AMD EPYC).", "search for a reaction's path, with the learned potential OrbMol-v2, 2 runs (11 atoms): 256 to 424 s each on 16 vCPUs (AMD EPYC).", "ωB97X-D3(BJ) saddle search and vibrations, and single points in four functionals, in PySCF (11 atoms): 955 s on 8 vCPUs (AMD EPYC).", "ωB97X-V saddle search and vibrations, and single points in four functionals, in PySCF (11 atoms): 1,269 s on 32 vCPUs (AMD EPYC).", "ωB97X-D3(BJ) relaxation of a complex, its vibrations, and single points in four functionals, in PySCF (11 atoms): 341 s on 8 vCPUs (AMD EPYC).", "CCSD(T) in a triple-zeta basis, and MP2 in that and a quadruple-zeta one, in PySCF (11 atoms): 1,000 s on 16 vCPUs (Intel Xeon).", "CCSD(T) in a triple-zeta basis, and MP2 in that and a quadruple-zeta one, in PySCF (6 atoms): 212 s on 8 vCPUs (AMD EPYC).", "CCSD(T) in a triple-zeta basis, and MP2 in that and a quadruple-zeta one, in PySCF, 3 runs (5 to 6 atoms): 18 to 126 s each on 4 vCPUs (AMD EPYC)."]}